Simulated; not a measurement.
{"material": "P6₃/mmc ScAl₃C₃(0001) on Pm-3m CsAu(110)", "family": "junctions of semiconductors and insulators", "design": {"substrate": "CsAu", "film": "ScAl3C3", "fit": 1}, "method": "One abrupt interface between two stoichiometric slabs in vacuum, at 0 K, with the film strained to the substrate. Indices are on the axes of each space group's standard setting. Each crystal was relaxed beforehand in r²SCAN+rVV10 in VASP. The learned potential PET-MAD ranked its faces and endings, and with D3 chose the arrangement, and but for magnetic metals and some other magnets set the film's thinning and inner displacements and each slab's far face, which DFT holds as they are. r²SCAN+rVV10 in our DFT code (PAW, 480 eV, dipole correction) relaxed up to 6 Å on each side of the interface, and the same atoms of each slab alone, for up to three pairs of endings. The values are those of the pair with the highest work of separation less the cost of its two cuts, which is the potential's less what the bare slabs gain in DFT. Band edges are those of the unstrained bulk crystals in HSE06, plus any spin–orbit shift from r²SCAN in VASP, lined up by the atoms' potentials in each slab's middle, and followed to the interface along any field there.", "check_against_measurements": {"summary": "The valence offsets were compared with published measurements on 103 pairs, whatever face was measured, and the conduction offsets on 40, many of them derived from measured gaps. They were 0.91 and 0.93 eV off (root mean square). Half of the valence offsets were within 0.38 eV, but 19 missed by over 1 eV, and the worst by 3.9 eV. Sorted afterwards, those with a face that is said to be made neutral by a partly filled plane, or with a warning of a field, did no better than predicting no change, and those with a gap of over 6 eV were about 1.2 eV off. The work and the dipole are unchecked. About a fifth of the library was added after this comparison: most of its magnets, ordered alloys and semimetals, every crystal of over 24 atoms, and those with Pr, Nd or a noble gas.", "properties": {"valence offset": {"bar": "missed, with a mean error in a change of 0.92 eV, against a bar of 0.35 and 1.76 for predicting no change", "least_change_taken_as_resolved": "0.95 eV"}, "conduction offset": {"bar": "missed, with a mean error in a change of 0.70 eV, against a bar of 0.35 and 1.42 for predicting no change", "least_change_taken_as_resolved": "0.95 eV"}}}, "warnings": ["Nothing tests how far the two crystals would react in time, or whether this interface could be grown. Other faces, endings or oxygen contents can give very different values."], "caution": "Some of these results are doubtful; see the notes after them.", "substrate": {"formula": "CsAu", "space_group": "Pm-3m", "lattice_lengths_A": [4.21, 4.21, 4.21], "face": "(110)", "cells_in_the_ending": 1, "outer_planes_before_relaxing": "CsAu, CsAu at 3.0 Å", "on_the_relaxed_bare_face": "each element's outermost atom lies at a depth of 0.0 Å for Cs and 0.2 Å for Au", "hse06_gap_eV": 1.07, "r2scan_rvv10_gap_without_spin_orbit_coupling_eV": 1.21, "spin_orbit_coupling_included": true, "bare_ionisation_energy_eV": 3.42, "bare_electron_affinity_eV": 2.35}, "film": {"formula": "ScAl3C3", "space_group": "P6_3/mmc", "lattice_lengths_A": [3.342, 3.342, 16.691], "face": "(0001)", "cells_in_the_ending": 2, "outer_planes_before_relaxing": "Sc, C₂ at 1.5 Å, Al₂ at 2.2 Å", "on_the_relaxed_bare_face": "each element's outermost atom lies at a depth of 0.0 Å for Sc, 1.0 Å for C and 1.6 Å for Al", "note": "The lattice lengths are the unstrained crystal's, and the bare levels the strained film's.", "hse06_gap_eV": 0.73, "r2scan_rvv10_gap_without_spin_orbit_coupling_eV": 0.26, "spin_orbit_coupling_included": false, "bare_ionisation_energy_eV": 2.38, "bare_electron_affinity_eV": 1.65}, "fit": "10 cells of ScAl₃C₃(0001) on 4 of CsAu(110), with [01-10] along [1-10], in 100.3 Å² and 274 atoms; the film is strained by +2.8% and +0.8% in the plane and −0.6% along its normal", "values": {"valence_offset_eV": 0.98, "conduction_offset_eV": 0.64, "work_of_separation_J_per_m2": 1.41, "shortest_distance_across_A": 2.73, "interface_dipole_eV": -0.06, "alignment": "staggered (type II), with the lower conduction edge in CsAu and the higher valence edge in ScAl₃C₃"}, "standard_errors": {"valence_offset_eV": 0.2, "conduction_offset_eV": 0.2, "interface_dipole_eV": 0.2}, "definitions": {"valence_offset_eV": "The film's valence edge less the substrate's.", "conduction_offset_eV": "The film's conduction edge less the substrate's.", "work_of_separation_J_per_m2": "The energy to part the interface into two relaxed slabs, with the film still strained.", "shortest_distance_across_A": "The shortest distance between an atom of the substrate and one of the film.", "interface_dipole_eV": "How far joining raises the film's levels against the substrate's, from where a common vacuum level puts them.", "standard_errors": "Rough allowances for tied endings, a field in a slab, charge in r²SCAN's bands or a semimetal's gap on the k-mesh. They aren't statistical, and leave out the method's own error."}, "search": ["the learned potential PET-MAD, with D3's dispersion, relaxed 32 placings, and has a work of separation of 1.50 J/m² for this one", "CsAu ends, before relaxing and in one cell of its face, in CsAu, CsAu at 3.0 Å", "ScAl₃C₃(0001) is made neutral by a partly filled outer plane, and ends, before relaxing and in 2 cells of its face, in Sc, C₂ at 1.5 Å, Al₂ at 2.2 Å"], "other_endings": [], "bonding": "shortest distance across 2.73 Å (Sc–Au, the film's atom first); contacts within 1.17 times their covalent radii and 0.7 Å of both atoms' shortest: Sc–Au 7.0 per nm² at 2.73–3.29 Å, C–Cs 10.0 per nm² at 3.25–3.70 Å, Sc–Cs 3.0 per nm² at 3.37–3.62 Å, Al–Cs 6.0 per nm² at 3.58–4.04 Å", "structure": {"cell_A": [[0.0, 5.953, 0.0], [-16.839, 0.0, 0.0], [0.0, 0.0, 60.48]], "symbols": "Cs Au Cs Au Cs Au Cs Au Cs Au Cs Au Cs Au Cs Au Cs Au Cs Au Cs Au Cs Au Cs Au Cs Au Cs Au Cs Au Cs Au Cs Au Cs Au Cs Au Cs Au Cs Au Cs Au Cs Au Cs Au Cs Au Cs Au Cs Au Cs Au Cs Au Cs Au Cs Au Sc C C Al Al Al C Al C Al Al C C Sc Sc C C Al Al Al C Al C Al Al C C Sc Sc C C Al Al Al C Al C Al Al C C Sc Sc C C Al Al Al C Al C Al Al C C Sc Sc C C Al Al Al C Al C Al Al C C Sc Sc C C Al Al Al C Al C Al Al C C Sc Sc C C Al Al Al C Al C Al Al C C Sc Sc C C Al Al Al C Al C Al Al C C Sc Sc C C Al Al Al C Al C Al Al C C Sc Sc C C Al Al Al C Al C Al Al C C Sc Sc C C Al Al Al C Al C Al Al C C Sc Sc C C Al Al Al C Al C Al Al C C Sc Sc C C Al Al Al C Al C Al Al C C Sc Sc C C Al Al Al C Al C Al Al C C Sc Sc C C Al Al Al C Al C Al Al C C Sc", "substrate_atoms": 64, "positions_from_the_learned_potential_A": [[-12.63, 2.98, 6.75], [-10.53, 0.0, 6.93], [-12.63, 0.0, 9.8], [-10.53, 2.98, 9.71], [-12.63, 2.98, 12.73], [-10.52, 0.0, 12.73], [-12.63, 0.0, 15.7], [-10.52, 2.98, 15.7], [-12.63, 2.98, 18.68], [-10.52, 0.0, 18.68], [-12.63, 0.0, 21.66], [-10.52, 2.98, 21.66], [-12.73, 3.0, 24.54], [-10.51, 0.07, 24.78], [-12.56, 5.17, 27.85], [-10.48, 1.94, 26.94], [-8.42, 2.98, 6.75], [-6.32, 0.0, 6.93], [-8.42, 0.0, 9.8], [-6.32, 2.98, 9.71], [-8.42, 2.98, 12.73], [-6.31, 0.0, 12.73], [-8.42, 0.0, 15.7], [-6.31, 2.98, 15.7], [-8.42, 2.98, 18.68], [-6.31, 0.0, 18.68], [-8.42, 0.0, 21.66], [-6.31, 2.98, 21.66], [-8.3, 3.01, 24.52], [-6.22, 0.07, 24.92], [-8.47, 5.15, 27.84], [-5.91, 1.83, 27.2], [-4.21, 2.98, 6.75], [-2.11, 0.0, 6.93], [-4.21, 0.0, 9.8], [-2.11, 2.98, 9.71], [-4.21, 2.98, 12.73], [-2.1, 0.0, 12.73], [-4.21, 0.0, 15.7], [-2.1, 2.98, 15.7], [-4.21, 2.98, 18.68], [-2.1, 0.0, 18.68], [-4.21, 0.0, 21.66], [-2.1, 2.98, 21.66], [-4.15, 3.0, 24.45], [-2.11, 0.05, 24.91], [-4.22, 4.94, 27.8], [-2.13, 1.77, 27.25], [-16.84, 2.98, 6.75], [-14.74, 0.0, 6.93], [-0.0, 0.0, 9.8], [-14.74, 2.98, 9.71], [0.0, 2.98, 12.73], [-14.73, 0.0, 12.73], [0.0, 0.0, 15.7], [-14.73, 2.98, 15.7], [0.0, 2.98, 18.68], [-14.73, 0.0, 18.68], [0.0, 0.0, 21.66], [-14.73, 2.98, 21.66], [-0.07, 3.0, 24.45], [-14.83, 0.07, 24.93], [-16.83, 4.95, 27.8], [-15.17, 1.85, 27.2], [-2.15, 5.07, 53.73], [-3.83, 0.12, 52.7], [-2.15, 3.33, 52.52], [-5.52, 1.37, 52.12], [-3.83, 4.08, 51.87], [-3.83, 0.24, 50.03], [-5.52, 1.24, 50.02], [-2.15, 3.21, 49.95], [-3.83, 4.22, 49.92], [-5.51, 1.24, 47.96], [-3.83, 4.22, 47.96], [-3.83, 0.24, 47.27], [-2.15, 3.22, 47.27], [-2.15, 5.22, 45.81], [-3.83, 2.24, 45.81], [-5.51, 1.26, 44.36], [-3.83, 4.24, 44.36], [-3.83, 0.26, 43.67], [-2.15, 3.24, 43.67], [-5.51, 1.27, 41.66], [-3.83, 0.26, 41.67], [-3.83, 4.24, 41.66], [-2.15, 3.24, 41.67], [-3.83, 0.26, 39.67], [-2.15, 3.24, 39.67], [-5.51, 1.26, 38.98], [-3.83, 4.24, 38.98], [-2.15, 5.22, 37.52], [-3.83, 2.24, 37.52], [-3.83, 0.24, 36.07], [-2.15, 3.22, 36.07], [-5.51, 1.24, 35.37], [-3.83, 4.22, 35.37], [-3.83, 0.23, 33.37], [-5.52, 1.24, 33.41], [-2.15, 3.21, 33.3], [-3.83, 4.22, 33.35], [-5.51, 1.09, 31.44], [-3.8, 4.31, 31.29], [-3.82, 0.32, 30.81], [-2.15, 3.12, 30.69], [-3.82, 2.11, 29.57], [-5.52, 5.07, 53.73], [-7.2, 0.12, 52.7], [-5.52, 3.33, 52.52], [-8.88, 1.37, 52.12], [-7.2, 4.08, 51.87], [-7.2, 0.24, 50.03], [-8.88, 1.24, 50.02], [-5.52, 3.21, 49.95], [-7.2, 4.22, 49.92], [-8.88, 1.24, 47.96], [-7.2, 4.22, 47.96], [-7.2, 0.24, 47.27], [-5.51, 3.22, 47.27], [-5.51, 5.22, 45.81], [-7.2, 2.24, 45.81], [-8.88, 1.26, 44.36], [-7.2, 4.24, 44.36], [-7.2, 0.26, 43.67], [-5.51, 3.24, 43.67], [-8.88, 1.27, 41.66], [-7.2, 0.26, 41.67], [-7.2, 4.24, 41.66], [-5.51, 3.24, 41.67], [-7.2, 0.26, 39.67], [-5.51, 3.24, 39.67], [-8.88, 1.26, 38.98], [-7.2, 4.24, 38.98], [-5.51, 5.22, 37.52], [-7.2, 2.24, 37.52], [-7.2, 0.24, 36.07], [-5.51, 3.22, 36.07], [-8.88, 1.24, 35.37], [-7.2, 4.22, 35.37], [-7.2, 0.23, 33.42], [-8.88, 1.24, 33.4], [-5.51, 3.21, 33.21], [-7.2, 4.22, 33.34], [-8.88, 1.09, 31.42], [-7.17, 4.35, 31.28], [-7.19, 0.33, 30.75], [-5.5, 3.13, 30.75], [-7.15, 2.17, 29.61], [-8.88, 5.07, 53.73], [-10.57, 0.12, 52.7], [-8.88, 3.33, 52.52], [-12.25, 1.37, 52.12], [-10.57, 4.08, 51.87], [-10.57, 0.24, 50.03], [-12.25, 1.24, 50.02], [-8.88, 3.21, 49.95], [-10.57, 4.22, 49.92], [-12.25, 1.24, 47.96], [-10.57, 4.22, 47.96], [-10.57, 0.24, 47.27], [-8.88, 3.22, 47.27], [-8.88, 5.22, 45.81], [-10.57, 2.24, 45.81], [-12.25, 1.26, 44.36], [-10.57, 4.24, 44.36], [-10.57, 0.26, 43.67], [-8.88, 3.24, 43.67], [-12.25, 1.27, 41.66], [-10.57, 0.26, 41.67], [-10.57, 4.24, 41.66], [-8.88, 3.24, 41.67], [-10.57, 0.26, 39.67], [-8.88, 3.24, 39.67], [-12.25, 1.26, 38.98], [-10.57, 4.24, 38.98], [-8.88, 5.22, 37.52], [-10.57, 2.24, 37.52], [-10.57, 0.24, 36.07], [-8.88, 3.22, 36.07], [-12.25, 1.24, 35.37], [-10.57, 4.22, 35.37], [-10.57, 0.23, 33.43], [-12.25, 1.24, 33.4], [-8.88, 3.22, 33.2], [-10.57, 4.23, 33.33], [-12.25, 1.09, 31.42], [-10.57, 4.37, 31.27], [-10.56, 0.34, 30.72], [-8.87, 3.15, 30.72], [-10.56, 2.2, 29.6], [-12.25, 5.07, 53.73], [-13.93, 0.12, 52.7], [-12.25, 3.33, 52.52], [-15.62, 1.37, 52.12], [-13.93, 4.08, 51.87], [-13.94, 0.24, 50.03], [-15.62, 1.24, 50.02], [-12.25, 3.21, 49.95], [-13.94, 4.22, 49.92], [-15.62, 1.24, 47.96], [-13.93, 4.22, 47.96], [-13.93, 0.24, 47.27], [-12.25, 3.22, 47.27], [-12.25, 5.22, 45.81], [-13.93, 2.24, 45.81], [-15.62, 1.26, 44.36], [-13.93, 4.24, 44.36], [-13.93, 0.26, 43.67], [-12.25, 3.24, 43.67], [-15.62, 1.27, 41.66], [-13.93, 0.26, 41.67], [-13.93, 4.24, 41.66], [-12.25, 3.24, 41.67], [-13.93, 0.26, 39.67], [-12.25, 3.24, 39.67], [-15.62, 1.26, 38.98], [-13.93, 4.24, 38.98], [-12.25, 5.22, 37.52], [-13.93, 2.24, 37.52], [-13.93, 0.24, 36.07], [-12.25, 3.22, 36.07], [-15.62, 1.24, 35.37], [-13.93, 4.22, 35.37], [-13.93, 0.23, 33.42], [-15.62, 1.24, 33.41], [-12.25, 3.22, 33.21], [-13.94, 4.22, 33.34], [-15.62, 1.08, 31.44], [-13.96, 4.36, 31.28], [-13.94, 0.33, 30.75], [-12.26, 3.16, 30.71], [-13.99, 2.18, 29.62], [-15.62, 5.07, 53.73], [-0.46, 0.12, 52.7], [-15.62, 3.33, 52.52], [-2.15, 1.37, 52.12], [-0.46, 4.08, 51.87], [-0.46, 0.24, 50.03], [-2.15, 1.24, 50.02], [-15.62, 3.21, 49.95], [-0.46, 4.22, 49.92], [-2.15, 1.24, 47.96], [-0.46, 4.22, 47.96], [-0.46, 0.24, 47.27], [-15.62, 3.22, 47.27], [-15.62, 5.22, 45.81], [-0.46, 2.24, 45.81], [-2.15, 1.26, 44.36], [-0.46, 4.24, 44.36], [-0.46, 0.26, 43.67], [-15.62, 3.24, 43.67], [-2.15, 1.27, 41.66], [-0.46, 0.26, 41.67], [-0.46, 4.24, 41.66], [-15.62, 3.24, 41.67], [-0.46, 0.26, 39.67], [-15.62, 3.24, 39.67], [-2.15, 1.26, 38.98], [-0.46, 4.24, 38.98], [-15.62, 5.22, 37.52], [-0.46, 2.24, 37.52], [-0.46, 0.24, 36.07], [-15.62, 3.22, 36.07], [-2.15, 1.24, 35.37], [-0.46, 4.22, 35.37], [-0.46, 0.23, 33.39], [-2.15, 1.24, 33.41], [-15.62, 3.21, 33.2], [-0.47, 4.22, 33.35], [-2.14, 1.11, 31.44], [-0.5, 4.32, 31.29], [-0.47, 0.32, 30.79], [-15.64, 3.13, 30.76], [-0.47, 2.11, 29.56]], "relaxed_positions_A": [[-12.63, 2.98, 6.75], [-10.53, 0.0, 6.93], [-12.63, 0.0, 9.8], [-10.53, 2.98, 9.71], [-12.63, 2.98, 12.73], [-10.52, 0.0, 12.73], [-12.63, 0.0, 15.7], [-10.52, 2.98, 15.7], [-12.63, 2.98, 18.68], [-10.52, 0.0, 18.68], [-12.63, 0.0, 21.66], [-10.52, 2.98, 21.66], [-12.72, 3.03, 24.53], [-10.52, 0.08, 24.75], [-12.58, 5.15, 27.86], [-10.5, 1.89, 26.91], [-8.42, 2.98, 6.75], [-6.32, 0.0, 6.93], [-8.42, 0.0, 9.8], [-6.32, 2.98, 9.71], [-8.42, 2.98, 12.73], [-6.31, 0.0, 12.73], [-8.42, 0.0, 15.7], [-6.31, 2.98, 15.7], [-8.42, 2.98, 18.68], [-6.31, 0.0, 18.68], [-8.42, 0.0, 21.66], [-6.31, 2.98, 21.66], [-8.32, 3.03, 24.52], [-6.22, 0.12, 24.89], [-8.48, 5.13, 27.86], [-5.93, 1.82, 27.16], [-4.21, 2.98, 6.75], [-2.11, 0.0, 6.93], [-4.21, 0.0, 9.8], [-2.11, 2.98, 9.71], [-4.21, 2.98, 12.73], [-2.1, 0.0, 12.73], [-4.21, 0.0, 15.7], [-2.1, 2.98, 15.7], [-4.21, 2.98, 18.68], [-2.1, 0.0, 18.68], [-4.21, 0.0, 21.66], [-2.1, 2.98, 21.66], [-4.16, 3.05, 24.45], [-2.11, 0.13, 24.89], [-4.2, 4.95, 27.8], [-2.13, 1.79, 27.21], [-16.84, 2.98, 6.75], [-14.74, 0.0, 6.93], [-0.0, 0.0, 9.8], [-14.74, 2.98, 9.71], [0.0, 2.98, 12.73], [-14.73, 0.0, 12.73], [0.0, 0.0, 15.7], [-14.73, 2.98, 15.7], [0.0, 2.98, 18.68], [-14.73, 0.0, 18.68], [0.0, 0.0, 21.66], [-14.73, 2.98, 21.66], [-0.06, 3.05, 24.45], [-14.83, 0.12, 24.88], [-16.85, 4.95, 27.81], [-15.13, 1.82, 27.14], [-2.15, 5.06, 53.74], [-3.83, 0.11, 52.71], [-2.15, 3.31, 52.53], [-5.51, 1.36, 52.13], [-3.83, 4.07, 51.88], [-3.83, 0.22, 50.04], [-5.51, 1.23, 50.03], [-2.15, 3.19, 49.96], [-3.83, 4.21, 49.93], [-5.51, 1.22, 47.98], [-3.83, 4.2, 47.98], [-3.83, 0.23, 47.28], [-2.14, 3.2, 47.28], [-2.14, 5.2, 45.83], [-3.83, 2.22, 45.83], [-5.51, 1.25, 44.37], [-3.83, 4.22, 44.37], [-3.83, 0.25, 43.68], [-2.14, 3.23, 43.68], [-5.51, 1.25, 41.68], [-3.83, 0.24, 41.68], [-3.83, 4.23, 41.68], [-2.15, 3.22, 41.68], [-3.83, 0.25, 39.68], [-2.14, 3.22, 39.68], [-5.51, 1.25, 38.99], [-3.83, 4.22, 38.99], [-2.14, 5.2, 37.53], [-3.83, 2.22, 37.53], [-3.83, 0.23, 36.08], [-2.14, 3.2, 36.08], [-5.51, 1.22, 35.38], [-3.83, 4.2, 35.38], [-3.83, 0.22, 33.44], [-5.51, 1.22, 33.42], [-2.14, 3.19, 33.28], [-3.83, 4.21, 33.36], [-5.5, 1.06, 31.45], [-3.8, 4.32, 31.3], [-3.82, 0.3, 30.75], [-2.15, 3.12, 30.7], [-3.82, 2.12, 29.59], [-5.51, 5.06, 53.74], [-7.2, 0.11, 52.71], [-5.51, 3.31, 52.53], [-8.88, 1.36, 52.13], [-7.2, 4.07, 51.88], [-7.2, 0.22, 50.04], [-8.88, 1.23, 50.03], [-5.51, 3.19, 49.96], [-7.2, 4.21, 49.93], [-8.88, 1.22, 47.98], [-7.2, 4.2, 47.98], [-7.2, 0.23, 47.28], [-5.51, 3.2, 47.28], [-5.51, 5.2, 45.83], [-7.2, 2.22, 45.83], [-8.88, 1.25, 44.37], [-7.2, 4.22, 44.37], [-7.2, 0.25, 43.68], [-5.51, 3.23, 43.68], [-8.88, 1.25, 41.68], [-7.2, 0.24, 41.68], [-7.2, 4.23, 41.68], [-5.51, 3.22, 41.68], [-7.2, 0.25, 39.68], [-5.51, 3.22, 39.68], [-8.88, 1.25, 38.99], [-7.2, 4.22, 38.99], [-5.51, 5.2, 37.53], [-7.2, 2.22, 37.53], [-7.2, 0.23, 36.08], [-5.51, 3.2, 36.08], [-8.88, 1.22, 35.38], [-7.2, 4.2, 35.38], [-7.2, 0.22, 33.44], [-8.88, 1.23, 33.41], [-5.51, 3.19, 33.22], [-7.19, 4.21, 33.35], [-8.88, 1.08, 31.43], [-7.18, 4.35, 31.29], [-7.18, 0.32, 30.73], [-5.49, 3.13, 30.75], [-7.14, 2.17, 29.63], [-8.88, 5.06, 53.74], [-10.56, 0.11, 52.71], [-8.88, 3.31, 52.53], [-12.25, 1.36, 52.13], [-10.57, 4.07, 51.88], [-10.57, 0.22, 50.04], [-12.25, 1.23, 50.03], [-8.88, 3.19, 49.96], [-10.57, 4.21, 49.93], [-12.25, 1.22, 47.98], [-10.56, 4.2, 47.98], [-10.56, 0.23, 47.28], [-8.88, 3.2, 47.28], [-8.88, 5.2, 45.83], [-10.56, 2.22, 45.83], [-12.25, 1.25, 44.37], [-10.56, 4.22, 44.37], [-10.56, 0.25, 43.68], [-8.88, 3.23, 43.68], [-12.25, 1.25, 41.68], [-10.56, 0.24, 41.68], [-10.56, 4.23, 41.68], [-8.88, 3.22, 41.68], [-10.56, 0.25, 39.68], [-8.88, 3.22, 39.68], [-12.25, 1.25, 38.99], [-10.56, 4.22, 38.99], [-8.88, 5.2, 37.53], [-10.56, 2.22, 37.53], [-10.56, 0.23, 36.08], [-8.88, 3.2, 36.08], [-12.25, 1.22, 35.38], [-10.56, 4.2, 35.38], [-10.56, 0.22, 33.45], [-12.25, 1.23, 33.41], [-8.88, 3.2, 33.24], [-10.56, 4.21, 33.34], [-12.25, 1.08, 31.43], [-10.56, 4.36, 31.28], [-10.56, 0.32, 30.7], [-8.86, 3.15, 30.69], [-10.56, 2.19, 29.62], [-12.25, 5.06, 53.74], [-13.93, 0.11, 52.71], [-12.25, 3.31, 52.53], [-15.62, 1.36, 52.13], [-13.93, 4.07, 51.88], [-13.93, 0.22, 50.04], [-15.62, 1.23, 50.03], [-12.25, 3.19, 49.96], [-13.93, 4.21, 49.93], [-15.62, 1.22, 47.98], [-13.93, 4.2, 47.98], [-13.93, 0.23, 47.28], [-12.25, 3.2, 47.28], [-12.25, 5.2, 45.83], [-13.93, 2.22, 45.83], [-15.62, 1.25, 44.37], [-13.93, 4.22, 44.37], [-13.93, 0.25, 43.68], [-12.25, 3.23, 43.68], [-15.62, 1.25, 41.68], [-13.93, 0.24, 41.68], [-13.93, 4.23, 41.68], [-12.25, 3.22, 41.68], [-13.93, 0.25, 39.68], [-12.25, 3.22, 39.68], [-15.62, 1.25, 38.99], [-13.93, 4.22, 38.99], [-12.25, 5.2, 37.53], [-13.93, 2.22, 37.53], [-13.93, 0.23, 36.08], [-12.25, 3.2, 36.08], [-15.62, 1.22, 35.38], [-13.93, 4.2, 35.38], [-13.93, 0.22, 33.44], [-15.62, 1.22, 33.42], [-12.25, 3.2, 33.25], [-13.93, 4.21, 33.35], [-15.63, 1.06, 31.45], [-13.95, 4.35, 31.29], [-13.94, 0.32, 30.73], [-12.26, 3.15, 30.68], [-13.99, 2.17, 29.63], [-15.62, 5.06, 53.74], [-0.46, 0.11, 52.71], [-15.62, 3.31, 52.53], [-2.15, 1.36, 52.13], [-0.46, 4.07, 51.88], [-0.46, 0.22, 50.04], [-2.15, 1.23, 50.03], [-15.62, 3.19, 49.96], [-0.46, 4.21, 49.93], [-2.14, 1.22, 47.98], [-0.46, 4.2, 47.98], [-0.46, 0.23, 47.28], [-15.62, 3.2, 47.28], [-15.62, 5.2, 45.83], [-0.46, 2.22, 45.83], [-2.14, 1.25, 44.37], [-0.46, 4.22, 44.37], [-0.46, 0.25, 43.68], [-15.62, 3.23, 43.68], [-2.14, 1.25, 41.68], [-0.46, 0.24, 41.68], [-0.46, 4.23, 41.68], [-15.62, 3.22, 41.68], [-0.46, 0.25, 39.68], [-15.62, 3.22, 39.68], [-2.14, 1.25, 38.99], [-0.46, 4.22, 38.99], [-15.62, 5.2, 37.53], [-0.46, 2.22, 37.53], [-0.46, 0.23, 36.08], [-15.62, 3.2, 36.08], [-2.14, 1.22, 35.38], [-0.46, 4.2, 35.38], [-0.46, 0.22, 33.44], [-2.14, 1.22, 33.43], [-15.62, 3.19, 33.21], [-0.46, 4.21, 33.36], [-2.14, 1.07, 31.45], [-0.49, 4.32, 31.3], [-0.47, 0.3, 30.75], [-15.64, 3.13, 30.75], [-0.48, 2.12, 29.59]], "largest_force_eV_per_A": 0.013}, "notes_on_the_results": {"warnings": ["ScAl₃C₃'s bare levels, and so the dipole, are those of its partly filled plane, and may be far from a real surface's. So may the line-up, where the crystals hardly bond.", "In r²SCAN's narrower gaps the two crystals' bands overlap, so charge that passes between them may make the offsets too small.", "The joined cell has rearranged, moving an atom of Au in CsAu by 1.3 Å, and another search could end elsewhere."]}, "run_times": ["structure search with the learned potential PET-MAD and D3 (274 atoms): 671 s on 16 vCPUs (AMD EPYC).", "r²SCAN+rVV10 potentials and edges of a bulk crystal in our DFT code, 2 runs (2 to 14 atoms): 4 to 11 s each on 16 vCPUs (AMD EPYC, Intel Xeon).", "HSE06 band edges of a bulk crystal in our DFT code, 2 runs (2 to 14 atoms): 5 to 7 s each on 16 vCPUs (AMD EPYC).", "r²SCAN+rVV10 relaxation of a slab in our DFT code (274 atoms): 4,695 s on 60 vCPUs (Intel Xeon).", "r²SCAN+rVV10 single point of a slab in our DFT code (274 atoms): 1,296 s on 60 vCPUs (Intel Xeon).", "r²SCAN+rVV10 relaxation of a slab in our DFT code (64 atoms): 58 s on 16 vCPUs (AMD EPYC).", "r²SCAN+rVV10 single point of a slab in our DFT code (64 atoms): 41 s on 16 vCPUs (AMD EPYC).", "r²SCAN+rVV10 relaxation of a slab in our DFT code (210 atoms): 3,962 s on 16 vCPUs (Intel Xeon).", "r²SCAN+rVV10 single point of a slab in our DFT code (210 atoms): 1,164 s on 16 vCPUs (Intel Xeon)."]}